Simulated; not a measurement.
{"material": "P4₁2₁2 Ti₅Si₄(100) on P6₃mc InN(10-10)", "family": "metals on semiconductors and insulators", "design": {"substrate": "InN", "film": "Ti5Si4", "fit": 1}, "method": "One abrupt interface between two stoichiometric slabs in vacuum, at 0 K, with the film strained to the substrate. Indices are on the axes of each space group's standard setting. Each crystal was relaxed beforehand in r²SCAN+rVV10 in VASP. The learned potential PET-MAD ranked its faces and endings, and with D3 chose the arrangement, and but for magnetic metals and some other magnets set the film's thinning and inner displacements and each slab's far face, which DFT holds as they are. r²SCAN+rVV10 in our DFT code (PAW, 480 eV, dipole correction) relaxed up to 6 Å on each side of the interface, and the same atoms of each slab alone, for up to three pairs of endings. The values are those of the pair with the highest work of separation less the cost of its two cuts, which is the potential's less what the bare slabs gain in DFT. Band edges are those of the unstrained bulk crystals in HSE06, plus any spin–orbit shift from r²SCAN in VASP, lined up by the atoms' potentials in each slab's middle, and followed to the interface along any field there.", "check_against_measurements": {"summary": "The barriers were compared with published measurements on 249 pairs, whatever face was measured and with a pair's two barriers related by its measured gap, and were 0.45 eV off for electrons and 0.53 for holes (root mean square), with the largest misses on wide gaps. Their differences between two substrates under one metal beat predicting none, though for electrons only narrowly without the gaps of over 5 eV, but those between two metals on one substrate didn't: they were 0.44 eV off against 0.38, though 70% of those measured at 0.2 eV or more had the right sign. The works were compared with those of 62 pairs, mostly from liquid drops on ceramics or glass and then raised by 28% (the median by which the solid metals' calculated surface energies exceed their liquids' measured surface tensions), and were 0.76 J/m² too high on average, most of all on nitrides, SiC and diamond, and their differences were worse than predicting none (1.04 against 0.54 J/m²). The dipole is unchecked. Where two metals' barriers were calculated to differ by 0.65 eV or more, the measured difference was typically a third of that, so a ranking of metals is the calculation's, and may not hold in real contacts. The 25 electron barriers that were calculated at 0.6 eV or less, with 1.5 eV or more for holes, were 0.5 eV too low on average. About a fifth of the library was added after this comparison: most of its magnets, ordered alloys and semimetals, every crystal of over 24 atoms, and those with Pr, Nd or a noble gas. Eleven electron barriers with those metals, seven of them Cr's, were then 0.77 eV off, or 0.43 without Cr on BN, which was 2.2 eV too low. Three more were stopped unfinished.", "properties": {"electron barrier": {"bar": "missed, with an error in a change of substrate of 0.63 eV, against a bar of 0.40 and 1.31 for predicting no change", "least_change_taken_as_resolved": "0.65 eV"}, "hole barrier": {"bar": "missed, with an error in a change of substrate of 0.80 eV, against a bar of 0.40 and 1.71 for predicting no change", "least_change_taken_as_resolved": "0.8 eV"}}, "failed": {"a barrier's change between two metals on one substrate": "an error of 0.44 eV, against a bar of 0.40 and 0.38 for predicting no change", "work of separation": "an error in a change of 1.04 J/m², against a bar of 0.45 and 0.54 for predicting no change"}}, "known_limit": "Against measurements of liquid metals on crystals with a gap, this method's works of separation did worse than predicting no change. They are those of ideal, clean faces, and can be many times the measured ones, above all on diamond, SiC and nitrides.", "warnings": ["Only those faces of Ti₅Si₄ that have small cells were tried, so it may have one of lower energy.", "Nothing tests how far the two crystals would react in time, or whether this interface could be grown. Other faces, endings or oxygen contents can give very different values."], "caution": "Some of these results are doubtful; see the notes after them.", "substrate": {"formula": "InN", "space_group": "P6_3mc", "lattice_lengths_A": [3.54, 3.54, 5.723], "face": "(10-10)", "cells_in_the_ending": 1, "outer_planes_before_relaxing": "InN, InN at 1.0 Å", "on_the_relaxed_bare_face": "each element's outermost atom lies at a depth of 0.0 Å for N and 0.3 Å for In", "hse06_gap_eV": 0.68, "r2scan_rvv10_gap_without_spin_orbit_coupling_eV": 0.04, "spin_orbit_coupling_included": true, "bare_ionisation_energy_eV": 5.89, "bare_electron_affinity_eV": 5.21}, "film": {"formula": "Ti5Si4", "space_group": "P4_12_12", "lattice_lengths_A": [6.679, 6.679, 12.144], "face": "(100)", "cells_in_the_ending": 1, "outer_planes_before_relaxing": "Ti₂Si, Ti₂Si at 0.4 Å, Ti₃Si at 1.3 Å, Si₂ at 1.7 Å", "on_the_relaxed_bare_face": "each element's outermost atom lies at a depth of 0.0 Å for Si and 0.3 Å for Ti", "note": "The lattice lengths are the unstrained crystal's, and the bare levels the strained film's.", "bare_work_function_eV": 3.86}, "fit": "1 cell of Ti₅Si₄(100) on 4 of InN(10-10), with [010] along [1-21-3], in 81.0 Å² and 200 atoms; the film is strained by +3.1% and −3.1% in the plane and +0.1% along its normal", "values": {"electron_barrier_eV": -0.74, "hole_barrier_eV": 1.42, "work_of_separation_J_per_m2": 3.13, "shortest_distance_across_A": 1.82, "interface_dipole_eV": -0.61}, "standard_errors": {"electron_barrier_eV": 0.74, "hole_barrier_eV": 0.74, "interface_dipole_eV": 0.74}, "definitions": {"electron_barrier_eV": "The substrate's conduction edge less the Fermi level.", "hole_barrier_eV": "The Fermi level less the substrate's valence edge.", "work_of_separation_J_per_m2": "The energy to part the interface into two relaxed slabs, with the film still strained.", "shortest_distance_across_A": "The shortest distance between an atom of the substrate and one of the film.", "interface_dipole_eV": "How far joining raises the film's levels against the substrate's, from where a common vacuum level puts them.", "standard_errors": "Rough allowances for tied endings, a field in a slab, charge in r²SCAN's bands or a semimetal's gap on the k-mesh. They aren't statistical, and leave out the method's own error."}, "search": ["the learned potential PET-MAD, with D3's dispersion, relaxed 48 placings of 3 pairs of endings, and has a work of separation of 3.21 J/m² for this one", "InN ends, before relaxing and in one cell of its face, in InN, InN at 1.0 Å", "Ti₅Si₄ ends, before relaxing and in one cell of its face, in Ti₂Si, Ti₂Si at 0.4 Å, Ti₃Si at 1.3 Å, Si₂ at 1.7 Å", "Ti₅Si₄ is chiral, and the search may have laid it in either hand"], "other_endings": ["in the same DFT with Ti₅Si₄ ending in Ti₃Si, Si₂ at 0.4 Å, TiSi₂ at 1.1 Å, Ti₂Si at 1.4 Å, which ranks 0.30 J/m² behind: electron barrier −0.69 eV, hole barrier 1.37 eV, dipole −0.69 eV and work of separation 2.81 J/m², with a bare work function of 3.82 eV for Ti₅Si₄ and Ti–N nearest across (its joined cell's furthest atom, of Ti, moved 1.62 Å; less sure, for charge in r²SCAN's own bands, a negative barrier and a rearranged joined cell)", "in the same DFT with Ti₅Si₄ ending in Si, Ti₂ at 0.3 Å, Ti₃Si at 1.3 Å, Si₂ at 1.7 Å (the cut goes through a plane of Ti₄Si, and leaves it partly filled, with Ti₂), which ranks 0.83 J/m² behind: electron barrier −0.78 eV, hole barrier 1.46 eV, dipole −0.19 eV and work of separation 2.14 J/m², with a bare work function of 4.24 eV for Ti₅Si₄ and Si–N nearest across (its joined cell's furthest atom, of N, moved 0.58 Å; less sure, for charge in r²SCAN's own bands and a negative barrier)"], "bonding": "shortest distance across 1.82 Å (Si–N, the film's atom first); contacts within 1.17 times their covalent radii and 0.7 Å of both atoms' shortest: Si–N 1.2 per nm² at 1.82 Å, Ti–N 8.6 per nm² at 1.88–2.08 Å, Si–In 2.5 per nm² at 2.71–2.75 Å, Ti–In 1.2 per nm² at 2.84 Å", "structure": {"cell_A": [[3.54, 5.723, 0.0], [-10.621, 5.723, 0.0], [0.0, 0.0, 50.4]], "symbols": "In N In N In N In N In N In N In N In N In N In N In N In N In N In N In N In N In N In N In N In N In N In N In N In N In N In N In N In N In N In N In N In N In N In N In N In N In N In N In N In N In N In N In N In N In N In N In N In N In N In N In N In N In N In N In N In N In N In N In N In N In N In N In N In N Si Ti Ti Ti Si Si Si Si Ti Ti Ti Si Si Ti Ti Ti Ti Si Si Ti Ti Ti Si Si Si Si Ti Ti Ti Si Si Ti Ti Ti Ti Si Si Ti Ti Ti Si Si Si Si Ti Ti Ti Si Si Ti Ti Ti Ti Si Si Ti Ti Ti Si Si Si Si Ti Ti Ti Si Si Ti Ti Ti Ti Si", "substrate_atoms": 128, "positions_from_the_learned_potential_A": [[-5.31, 5.55, 7.15], [-5.31, 9.26, 6.86], [-7.08, 8.6, 7.79], [-7.08, 6.45, 7.88], [-3.54, 5.71, 9.98], [-3.54, 9.28, 9.91], [-5.31, 8.61, 10.93], [-5.31, 6.44, 10.94], [-5.31, 5.73, 12.98], [-5.31, 9.29, 12.98], [-7.08, 8.6, 14.01], [-7.08, 6.43, 14.01], [-3.54, 5.73, 16.05], [-3.54, 9.29, 16.05], [-5.31, 8.6, 17.07], [-5.31, 6.43, 17.07], [-5.31, 5.73, 19.12], [-5.31, 9.29, 19.12], [-7.08, 8.6, 20.14], [-7.08, 6.43, 20.14], [-3.54, 5.73, 22.18], [-3.54, 9.29, 22.18], [-5.31, 8.6, 23.2], [-5.31, 6.43, 23.2], [-5.35, 5.73, 25.2], [-5.32, 9.29, 25.28], [-7.08, 8.63, 26.31], [-7.1, 6.47, 26.26], [-3.85, 5.63, 28.15], [-3.52, 9.23, 28.19], [-5.22, 8.16, 29.11], [-4.64, 5.79, 31.11], [-1.77, 5.55, 7.15], [-5.31, 3.54, 6.86], [-3.54, 8.6, 7.79], [-3.54, 6.45, 7.88], [-0.0, 5.71, 9.98], [-3.54, 3.56, 9.91], [-5.31, 2.89, 10.93], [-1.77, 6.44, 10.94], [-1.77, 5.73, 12.98], [-5.31, 3.57, 12.98], [-3.54, 8.6, 14.01], [-3.54, 6.43, 14.01], [-0.0, 5.73, 16.05], [-3.54, 3.57, 16.05], [-5.31, 2.87, 17.07], [-1.77, 6.43, 17.07], [-1.77, 5.73, 19.12], [-5.31, 3.57, 19.12], [-3.54, 8.6, 20.14], [-3.54, 6.43, 20.14], [-0.0, 5.73, 22.18], [-3.54, 3.57, 22.18], [-5.31, 2.87, 23.2], [-1.77, 6.43, 23.2], [-1.75, 5.7, 25.23], [-5.3, 3.57, 25.23], [-3.51, 8.54, 26.18], [-3.55, 6.38, 26.18], [-0.24, 5.74, 28.45], [-3.62, 3.44, 28.33], [-1.9, 8.6, 29.51], [-2.15, 6.35, 29.32], [-8.85, 5.55, 7.15], [1.77, 3.54, 6.86], [-0.0, 2.88, 7.79], [-0.0, 0.72, 7.88], [-7.08, 5.71, 9.98], [-7.08, 9.28, 9.91], [1.77, 2.89, 10.93], [-8.85, 6.44, 10.94], [-8.85, 5.73, 12.98], [1.77, 3.57, 12.98], [0.0, 2.87, 14.01], [0.0, 0.7, 14.01], [-7.08, 5.73, 16.05], [-7.08, 9.29, 16.05], [1.77, 2.87, 17.07], [-8.85, 6.43, 17.07], [-8.85, 5.73, 19.12], [1.77, 3.57, 19.12], [0.0, 2.87, 20.14], [0.0, 0.7, 20.14], [-7.08, 5.73, 22.18], [-7.08, 9.29, 22.18], [1.77, 2.87, 23.2], [-8.85, 6.43, 23.2], [-8.85, 5.74, 25.23], [1.81, 3.6, 25.28], [0.03, 2.89, 26.21], [0.03, 0.71, 26.27], [-6.93, 5.68, 28.27], [-7.04, 9.52, 28.8], [1.55, 3.02, 29.54], [-8.65, 6.5, 29.34], [1.77, 5.55, 7.15], [-1.77, 3.54, 6.86], [-3.54, 2.88, 7.79], [-0.0, 6.45, 7.88], [-7.08, 11.44, 9.98], [-0.0, 3.56, 9.91], [-1.77, 2.89, 10.93], [1.77, 6.44, 10.94], [1.77, 5.73, 12.98], [-1.77, 3.57, 12.98], [-3.54, 2.87, 14.01], [0.0, 6.43, 14.01], [-0.0, 0.01, 16.05], [-0.0, 3.57, 16.05], [-1.77, 2.87, 17.07], [1.77, 6.43, 17.07], [1.77, 5.73, 19.12], [-1.77, 3.57, 19.12], [-3.54, 2.87, 20.14], [0.0, 6.43, 20.14], [-0.0, 0.01, 22.18], [-0.0, 3.57, 22.18], [-1.77, 2.87, 23.2], [1.77, 6.43, 23.2], [1.77, 5.77, 25.27], [-1.78, 3.54, 25.26], [-3.57, 2.83, 26.25], [-0.02, 6.4, 26.38], [-0.03, 0.29, 28.4], [-0.01, 3.63, 28.23], [-1.74, 2.58, 29.12], [0.68, 6.5, 30.36], [-5.04, 6.37, 43.54], [0.36, 4.65, 43.53], [-0.17, 1.53, 43.06], [-3.04, 7.96, 43.31], [-4.55, 4.11, 43.25], [-8.48, 8.7, 43.05], [-5.86, 10.74, 42.52], [-1.52, 6.06, 42.54], [-2.07, 3.61, 42.37], [-5.87, 8.17, 42.0], [-6.8, 4.91, 42.28], [0.96, 6.68, 42.18], [0.36, 3.39, 41.41], [-4.54, 2.52, 41.28], [-3.78, 5.91, 41.14], [2.62, 4.81, 41.08], [-8.77, 7.07, 41.12], [-3.52, 8.52, 40.9], [-6.46, 6.24, 40.24], [-1.37, 1.99, 40.24], [-0.63, 5.34, 40.1], [-5.09, 10.26, 40.0], [-7.09, 8.49, 39.77], [-3.03, 3.89, 39.81], [-2.23, 7.33, 39.23], [-10.16, 6.35, 39.13], [1.11, 3.13, 38.95], [-5.72, 4.26, 38.85], [-4.84, 7.67, 38.87], [1.63, 5.75, 38.78], [-1.33, 3.45, 38.16], [-7.08, 9.97, 37.84], [-7.81, 6.62, 37.88], [-3.58, 1.98, 37.85], [-2.86, 5.43, 37.79], [-4.52, 9.75, 37.55], [-5.16, 6.24, 36.9], [0.38, 4.78, 36.89], [-0.39, 1.46, 36.79], [-2.99, 7.95, 36.7], [-4.53, 3.98, 36.5], [-8.6, 8.58, 36.46], [-9.35, 5.19, 35.87], [-1.42, 6.19, 35.86], [-2.09, 3.67, 35.69], [-5.91, 8.24, 35.48], [-6.76, 4.82, 35.53], [0.93, 6.77, 35.47], [0.32, 3.32, 34.81], [-4.51, 2.57, 34.51], [-3.79, 5.9, 34.66], [2.61, 4.75, 34.54], [-8.8, 7.08, 34.4], [-3.57, 8.46, 34.2], [-6.52, 6.27, 33.57], [-1.42, 1.96, 33.54], [-0.51, 5.37, 33.52], [-5.14, 10.25, 33.38], [-7.09, 8.52, 33.03], [-2.9, 4.03, 33.23], [-2.23, 7.28, 32.64], [0.33, 0.59, 32.38], [1.12, 3.17, 32.35], [-5.46, 4.42, 32.19], [-4.85, 7.46, 32.08], [1.56, 5.68, 31.69], [-1.24, 3.6, 31.6], [-6.79, 9.86, 30.81], [-8.07, 6.56, 31.15], [-3.48, 2.09, 31.55], [-2.77, 5.58, 30.97], [-4.19, 9.73, 31.11]], "relaxed_positions_A": [[-5.31, 5.55, 7.15], [-5.31, 9.26, 6.86], [-7.08, 8.6, 7.79], [-7.08, 6.45, 7.88], [-3.54, 5.71, 9.98], [-3.54, 9.28, 9.91], [-5.31, 8.61, 10.93], [-5.31, 6.44, 10.94], [-5.31, 5.73, 12.98], [-5.31, 9.29, 12.98], [-7.08, 8.6, 14.01], [-7.08, 6.43, 14.01], [-3.54, 5.73, 16.05], [-3.54, 9.29, 16.05], [-5.31, 8.6, 17.07], [-5.31, 6.43, 17.07], [-5.31, 5.73, 19.12], [-5.31, 9.29, 19.12], [-7.08, 8.6, 20.14], [-7.08, 6.43, 20.14], [-3.54, 5.73, 22.18], [-3.54, 9.29, 22.18], [-5.31, 8.6, 23.2], [-5.31, 6.43, 23.2], [-5.37, 5.75, 25.21], [-5.34, 9.29, 25.28], [-7.09, 8.67, 26.38], [-7.11, 6.49, 26.28], [-3.83, 5.64, 28.14], [-3.54, 9.21, 28.21], [-5.25, 8.13, 29.13], [-4.64, 5.84, 31.05], [-1.77, 5.55, 7.15], [-5.31, 3.54, 6.86], [-3.54, 8.6, 7.79], [-3.54, 6.45, 7.88], [-0.0, 5.71, 9.98], [-3.54, 3.56, 9.91], [-5.31, 2.89, 10.93], [-1.77, 6.44, 10.94], [-1.77, 5.73, 12.98], [-5.31, 3.57, 12.98], [-3.54, 8.6, 14.01], [-3.54, 6.43, 14.01], [0.0, 5.73, 16.05], [-3.54, 3.57, 16.05], [-5.31, 2.87, 17.07], [-1.77, 6.43, 17.07], [-1.77, 5.73, 19.12], [-5.31, 3.57, 19.12], [-3.54, 8.6, 20.14], [-3.54, 6.43, 20.14], [0.0, 5.73, 22.18], [-3.54, 3.57, 22.18], [-5.31, 2.87, 23.2], [-1.77, 6.43, 23.2], [-1.75, 5.7, 25.23], [-5.32, 3.59, 25.22], [-3.52, 8.54, 26.19], [-3.55, 6.39, 26.16], [-0.21, 5.78, 28.45], [-3.63, 3.47, 28.28], [-1.88, 8.59, 29.51], [-2.15, 6.33, 29.31], [-8.85, 5.55, 7.15], [1.77, 3.54, 6.86], [0.0, 2.88, 7.79], [-0.0, 0.72, 7.88], [-7.08, 5.71, 9.98], [-7.08, 9.28, 9.91], [1.77, 2.89, 10.93], [-8.85, 6.44, 10.94], [-8.85, 5.73, 12.98], [1.77, 3.57, 12.98], [0.0, 2.87, 14.01], [0.0, 0.7, 14.01], [-7.08, 5.73, 16.05], [-7.08, 9.29, 16.05], [1.77, 2.87, 17.07], [-8.85, 6.43, 17.07], [-8.85, 5.73, 19.12], [1.77, 3.57, 19.12], [0.0, 2.87, 20.14], [0.0, 0.7, 20.14], [-7.08, 5.73, 22.18], [-7.08, 9.29, 22.18], [1.77, 2.87, 23.2], [-8.85, 6.43, 23.2], [-8.85, 5.74, 25.25], [1.82, 3.59, 25.27], [0.03, 2.89, 26.23], [0.02, 0.71, 26.27], [-7.0, 5.65, 28.27], [-7.07, 9.52, 28.77], [1.51, 3.03, 29.55], [-8.67, 6.51, 29.35], [1.77, 5.55, 7.15], [-1.77, 3.54, 6.86], [-3.54, 2.88, 7.79], [-0.0, 6.45, 7.88], [-7.08, 11.44, 9.98], [-0.0, 3.56, 9.91], [-1.77, 2.89, 10.93], [1.77, 6.44, 10.94], [1.77, 5.73, 12.98], [-1.77, 3.57, 12.98], [-3.54, 2.87, 14.01], [0.0, 6.43, 14.01], [0.0, 0.01, 16.05], [0.0, 3.57, 16.05], [-1.77, 2.87, 17.07], [1.77, 6.43, 17.07], [1.77, 5.73, 19.12], [-1.77, 3.57, 19.12], [-3.54, 2.87, 20.14], [0.0, 6.43, 20.14], [0.0, 0.01, 22.18], [0.0, 3.57, 22.18], [-1.77, 2.87, 23.2], [1.77, 6.43, 23.2], [1.76, 5.77, 25.28], [-1.77, 3.54, 25.25], [-3.58, 2.84, 26.23], [-0.03, 6.41, 26.35], [-0.07, 0.3, 28.41], [-0.0, 3.67, 28.22], [-1.76, 2.66, 29.13], [0.7, 6.52, 30.35], [-5.02, 6.35, 43.56], [0.38, 4.64, 43.55], [-0.15, 1.51, 43.08], [-3.01, 7.94, 43.33], [-4.53, 4.1, 43.26], [-8.46, 8.68, 43.07], [-5.83, 10.72, 42.54], [-1.5, 6.05, 42.56], [-2.05, 3.59, 42.39], [-5.84, 8.15, 42.02], [-6.78, 4.89, 42.3], [0.99, 6.66, 42.2], [0.38, 3.37, 41.43], [-4.51, 2.51, 41.3], [-3.76, 5.89, 41.16], [2.64, 4.79, 41.1], [-8.75, 7.05, 41.14], [-3.5, 8.5, 40.91], [-6.44, 6.22, 40.26], [-1.35, 1.97, 40.26], [-0.61, 5.32, 40.12], [-5.07, 10.25, 40.02], [-7.07, 8.47, 39.79], [-3.01, 3.87, 39.83], [-2.21, 7.31, 39.25], [-10.14, 6.33, 39.15], [1.13, 3.12, 38.97], [-5.69, 4.24, 38.87], [-4.81, 7.65, 38.89], [1.65, 5.73, 38.8], [-1.3, 3.43, 38.18], [-7.05, 9.95, 37.85], [-7.79, 6.61, 37.9], [-3.56, 1.96, 37.87], [-2.84, 5.41, 37.81], [-4.5, 9.74, 37.57], [-5.14, 6.23, 36.92], [0.41, 4.77, 36.91], [-0.37, 1.44, 36.81], [-2.97, 7.94, 36.72], [-4.51, 3.96, 36.52], [-8.58, 8.57, 36.48], [-9.35, 5.19, 35.89], [-1.4, 6.17, 35.87], [-2.07, 3.64, 35.69], [-5.93, 8.21, 35.49], [-6.73, 4.8, 35.55], [0.96, 6.74, 35.47], [0.34, 3.3, 34.83], [-4.5, 2.56, 34.51], [-3.77, 5.88, 34.68], [2.62, 4.72, 34.55], [-8.77, 7.07, 34.39], [-3.58, 8.43, 34.23], [-6.48, 6.23, 33.58], [-1.4, 1.94, 33.52], [-0.49, 5.37, 33.53], [-5.14, 10.25, 33.36], [-7.06, 8.5, 33.03], [-2.89, 4.03, 33.21], [-2.22, 7.25, 32.63], [0.34, 0.58, 32.33], [1.15, 3.13, 32.36], [-5.41, 4.42, 32.14], [-4.85, 7.45, 32.08], [1.57, 5.65, 31.69], [-1.18, 3.6, 31.6], [-6.82, 9.82, 30.81], [-8.04, 6.58, 31.13], [-3.44, 2.11, 31.56], [-2.79, 5.53, 30.94], [-4.17, 9.71, 31.11]], "largest_force_eV_per_A": 0.033}, "notes_on_the_results": {"warnings": ["r²SCAN all but closes InN's gap, so its edges are less sure.", "The Fermi level has reached r²SCAN's own conduction band, whose carriers hold it back, so the barriers are less sure. The edges are read just behind the relaxed atoms.", "A negative barrier's size isn't reliable, since the edges were corrected after the charge had settled, and the k-mesh misses the band's extremum. It means that there is little or no barrier, and that the other is about the gap.", "The joined cell has rearranged, moving an atom of N in InN by 1.9 Å, and another search could end elsewhere.", "The crystals have begun to react or mix, and the values include that. These atoms have lost at least half of their shortest bonds to their own crystal, and are bonded to the other: 1 N of InN (from In to Ti)."]}, "run_times": ["structure search with the learned potential PET-MAD and D3 (200 atoms): 518 s on 16 vCPUs (AMD EPYC).", "r²SCAN+rVV10 potentials and edges of a bulk crystal in our DFT code (4 atoms): 4 s on 16 vCPUs (AMD EPYC).", "HSE06 band edges of a bulk crystal in our DFT code (4 atoms): 6 s on 16 vCPUs (AMD EPYC).", "r²SCAN+rVV10 relaxation of a slab in our DFT code, 7 runs (72 to 200 atoms): 72 to 904 s each on 16 vCPUs (Intel Xeon).", "r²SCAN+rVV10 single point of a slab in our DFT code, 3 runs (200 atoms): 412 to 515 s each on 60 vCPUs (AMD EPYC, Intel Xeon).", "r²SCAN+rVV10 single point of a slab in our DFT code, 4 runs (72 to 128 atoms): 116 to 502 s each on 16 vCPUs (Intel Xeon)."]}